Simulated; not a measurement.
{"property": "nucleation of a metal on a surface: a small cluster, flat against heaped", "metal": "Pt", "atoms": 5, "substrate": "monolayer 1T-PtSe₂", "series": ["Pt clusters on monolayer 1T-PtSe₂, by the number of atoms", "Clusters of 5 atoms on monolayer 1T-PtSe₂, by the metal", "Clusters of 5 Pt atoms, by the substrate"], "slab": "It's one free-standing layer. Its cell has 48 atoms.", "method": "Plane-wave PAW DFT, with a dipole correction, a 2×2 k-mesh and 0.03 eV of Gaussian smearing, from which the energies are extrapolated to none. r²SCAN+rVV10 (cutoff 570 eV) chose the structures. PBEsol (420 eV) and rev-vdW-DF2 (420 eV) relaxed those again wherever they give a value, with no wider search. Each of these has its own lattice constant. In the DFT code each final energy had a search for lower electronic states with collinear spins, which doesn't try every magnetic order. There is no spin–orbit, zero-point or thermal term, and no vibrations were calculated. The free atom is in each method's lowest state, which needn't be the real atom's.", "search": "The learned potentials PET-MAD-S v1.6.0 and PET-OMat-S v1.0.0 (with D3) and a third one relaxed 470 random, grown and altered starts, and any that split or came within 4.3 Å of its periodic image was dropped. r²SCAN+rVV10 at 450 eV on a 1×1 k-mesh shifted off Γ began to relax 22 of their low structures, and went on with 9, of which 3 had the full settings. A potential also chose some of the relaxations' steps, but every structure here ends on DFT's own forces (at most 0.06 eV/Å, or 0.08 in the other relaxed methods).", "definitions": "A cluster is heaped if an atom sits on top of others, or stands over 1.2 Å above one and clearly further from the slab, so an upright one counts. Any other is called flat, and can be tilted, puckered or even three-dimensional. Either may be a saddle. One under which a bond of the slab has parted counts apart, as reacted. Reactions, alloying and defects weren't searched for. But for their difference, the energies are of the lower of flat and heaped, and a positive binding is a gain.", "known_errors": "This method missed our own marks against measurements. In r²SCAN+rVV10, dimers' binding on metals had a median error of 47% (0.09 eV; always guessing the measured median gives 34%), too strong in 6 of 14, with the right sign in 10 of 11 changes over 0.1 eV. Lone atoms' binding, nearly all on metals, had a median error of 26% (0.53 eV; always guessing the measured median gives 15%), too strong in 21 of 26, with the right sign in 48 of 62 changes over 0.1 eV. Whether the flat cluster of six is the lower gave the observed wetting in 50 of 59 pairs, and wrongly said 'wets' in 9 and 'does not wet' in 0, while guessing that metals alone are wetted gets 50. No nitride, silica or passivated face was among these. A search of twice the effort from another seed, on 25 random pairs of this sort, ended over 0.1 eV lower for 8 of 129 structures and as much higher for 1 (by at most 1.2 eV, or 11% of that one's binding against free atoms). It found 6 forms that the first hadn't, and missed 3. With a denser mesh (and a metal one layer thicker) or a wider sheet, the binding per atom of 12 clusters of four against free atoms moved by at most 0.09 eV (2%). Heaped less flat moved by at most 0.11 eV (10% of its mean size), but for one case whose new search missed the lowest heap, by 2.0 eV.", "doubts": ["Some of these results are doubtful; see the notes after them."], "energies_eV": {"heaped less flat, for the whole cluster (positive if flat is lower)": {"r²SCAN+rVV10": -0.78, "PBEsol": -0.63, "rev-vdW-DF2": -0.66}, "binding per atom, against lone adatoms": {"r²SCAN+rVV10": 1.08, "PBEsol": 0.88, "rev-vdW-DF2": 0.93}, "binding of the last atom, against a lone adatom": {"r²SCAN+rVV10": 1.52, "PBEsol": 1.44, "rev-vdW-DF2": 1.43}, "energy per atom over the bulk metal": {"r²SCAN+rVV10": 1.91, "PBEsol": 1.87, "rev-vdW-DF2": 1.76}, "binding per atom, against free atoms": {"r²SCAN+rVV10": 4.2, "PBEsol": 4.55, "rev-vdW-DF2": 4.15}, "binding against two clusters, of 3 and 2 atoms": {"r²SCAN+rVV10": 2.66, "PBEsol": 2.02, "rev-vdW-DF2": 2.33}}, "agreement_on_the_sign": {"heaped less flat, for the whole cluster (positive if flat is lower)": "all 3 methods agree", "binding per atom, against lone adatoms": "all 3 methods agree"}, "reacted_over_the_lowest_intact_in_r²SCAN+rVV10_eV": -0.2, "structures_in_r²SCAN+rVV10": {"surface_cell_ang": [[14.74, 0.0], [7.37, 12.76]], "flat": {"shape": "planar", "raised_atoms": 0, "distances_between_neighbours_ang": [2.53, 2.55, 2.55, 2.62, 2.62, 2.63, 2.64], "each_atom's_nearest_in_the_slab_ang": ["Se 2.32", "Se 2.41", "Se 2.31", "Se 2.31", "Se 2.32"], "heights_over_the_clean_slab's_highest_atom_but_H_ang": [2.08, 2.28, 2.06, 2.06, 2.08], "largest_move_of_a_slab_atom_but_H_ang": 0.13, "bader_charge_e": -0.4, "atoms'_Hirshfeld_moments_muB": [0.1, 0.5, 0.2, 0.2, 0.1], "moment_of_the_cell_muB": 2.0, "highest_filled_and_lowest_empty_level_on_the_mesh_from_the_vacuum_eV": [-5.34, -5.11], "binding_within_the_cluster_lifted_off_and_frozen_eV": 14.48, "binding_of_that_frozen_cluster_to_the_slab_eV": 5.76, "distance_to_its_periodic_image_ang": 9.5, "atoms_from_its_middle_ang": ["Pt 2.03 -1.84 -0.03", "Pt 0.84 0.49 0.17", "Pt -1.78 0.43 -0.05", "Pt -0.52 -1.76 -0.05", "Pt -0.57 2.68 -0.03"], "nearest_slab_atoms_ang": ["Se -0.98 -2.68 -2.13", "Se -2.81 0.49 -2.13", "Se -0.91 3.70 -2.09", "Se 2.75 -2.64 -2.09", "Se 0.94 0.54 -2.24"]}, "heaped": {"shape": "three-dimensional", "raised_atoms": 1, "distances_between_neighbours_ang": [2.53, 2.55, 2.55, 2.58, 2.58, 2.61, 2.61, 2.78], "each_atom's_nearest_in_the_slab_ang": ["Se 2.34", "Se 2.32", "Se 4.77", "Se 2.32", "Se 2.32"], "heights_over_the_clean_slab's_highest_atom_but_H_ang": [2.21, 2.16, 4.2, 2.16, 2.01], "largest_move_of_a_slab_atom_but_H_ang": 0.1, "bader_charge_e": -0.26, "atoms'_Hirshfeld_moments_muB": [0.5, 0.4, 0.2, 0.4, 0.3], "moment_of_the_cell_muB": 2.0, "highest_filled_and_lowest_empty_level_on_the_mesh_from_the_vacuum_eV": [-5.03, -4.71], "binding_within_the_cluster_lifted_off_and_frozen_eV": 14.77, "binding_of_that_frozen_cluster_to_the_slab_eV": 6.25, "distance_to_its_periodic_image_ang": 11.2, "atoms_from_its_middle_ang": ["Pt -1.80 1.04 -0.34", "Pt -0.58 -1.27 -0.39", "Pt -0.44 0.25 1.65", "Pt 0.81 1.14 -0.39", "Pt 2.00 -1.16 -0.54"], "nearest_slab_atoms_ang": ["Se 3.07 -1.78 -2.50", "Se 1.27 1.44 -2.64", "Se -0.61 -1.82 -2.64", "Se -2.41 1.39 -2.56"]}, "reacted": {"shape": "three-dimensional", "distances_between_neighbours_ang": [2.56, 2.56, 2.58, 2.59, 2.66, 2.67, 3.0, 3.03], "each_atom's_nearest_in_the_slab_ang": ["Se 2.45, Se 2.45, Se 2.48, Pt 2.74", "Se 3.41", "Se 2.34, Se 2.58, Pt 2.67", "Se 2.34, Se 2.59, Pt 2.67", "Se 2.32"], "heights_over_the_clean_slab's_highest_atom_but_H_ang": [0.83, 2.87, 1.12, 1.11, 1.81], "slab_bonds_parted": {"Pt–Se": 4}, "largest_move_of_a_slab_atom_but_H_ang": 1.32, "bader_charge_e": -0.13, "atoms'_Hirshfeld_moments_muB": [0.0, 0.0, 0.0, 0.0, 0.0], "moment_of_the_cell_muB": 0.0, "highest_filled_and_lowest_empty_level_on_the_mesh_from_the_vacuum_eV": [-5.09, -4.85], "distance_to_its_periodic_image_ang": 11.2, "atoms_from_its_middle_ang": ["Pt -1.85 1.08 -0.72", "Pt -0.39 0.21 1.32", "Pt -0.62 -1.67 -0.43", "Pt 1.12 1.38 -0.44", "Pt 1.75 -1.00 0.26"], "nearest_slab_atoms_ang": ["Se 1.89 -1.09 -2.05", "Se -0.47 3.09 -0.55", "Se -2.90 -1.13 -0.55", "Se -3.87 2.24 -1.60", "Se -0.22 -4.01 -1.42", "Se 3.36 2.20 -1.43", "Pt 1.70 1.13 -3.03", "Pt -0.12 -2.03 -3.03", "Pt -2.17 1.26 -3.43"]}}, "lone_adatom": {"binding_against_the_free_atom_eV": {"r²SCAN+rVV10": 3.13, "PBEsol": 3.67, "rev-vdW-DF2": 3.22}, "in_r²SCAN+rVV10": {"each_atom's_nearest_in_the_slab_ang": ["Se 2.46, Se 2.46, Se 2.47"], "heights_over_the_clean_slab's_highest_atom_but_H_ang": [1.31], "largest_move_of_a_slab_atom_but_H_ang": 0.19, "bader_charge_e": -0.05, "atoms'_Hirshfeld_moments_muB": [0.0], "moment_of_the_cell_muB": 0.0, "highest_filled_and_lowest_empty_level_on_the_mesh_from_the_vacuum_eV": [-5.36, -4.84]}}, "free_atom's_unpaired_electrons": {"r²SCAN+rVV10": 2.0, "PBEsol": 2.0, "rev-vdW-DF2": 2.0, "HSE06+D3(BJ)": 2.0}, "bulk_metal_cohesive_energy_eV": {"r²SCAN+rVV10": 6.11, "PBEsol": 6.41, "rev-vdW-DF2": 5.9}, "clean_slab_in_r²SCAN+rVV10": {"band_edges_from_the_vacuum_on_a_3x3_mesh_through_Gamma_eV": [-5.95, -4.36]}, "other_runs": "Those of the lone adatom, the clean slab and the other references are in this pair's record of two atoms, and each smaller cluster's in its own.", "notes_on_the_results": {"doubts": ["With 1, 2, 3, 4 and 5 Pt a reacted structure lies lower in r²SCAN+rVV10, so the intact ones that the energies use are only metastable.", "The program questioned the state or energy of the free atom in PBEsol (fractionally_occupied_shell) and the free atom in rev-vdW-DF2 (fractionally_occupied_shell)."]}, "run_times": ["relaxations with a learned potential, and not DFT, 5 runs (53 atoms): 1 to 27 s each on one shared H100.", "search for a cluster's structures on the learned potential PET-MAD-S v1.6.0 (53 atoms): 323 s on 8 vCPUs (AMD EPYC).", "search for a cluster's structures on the learned potential PET-OMat-S v1.0.0 (53 atoms): 323 s on 8 vCPUs (AMD EPYC).", "r²SCAN+rVV10 points of a first look at a cluster, in the DFT code, 5 runs (53 atoms): 114 to 314 s each on 8 vCPUs (AMD EPYC, AMD EPYC 9755, Intel Xeon).", "r²SCAN+rVV10 points of a first look at a cluster (first steps chosen on PET-OMat-S v1.0.0, corrected to them), in the DFT code, 11 runs (53 atoms): 151 to 467 s each on 8 vCPUs (AMD EPYC, AMD EPYC 9755, Intel Xeon).", "r²SCAN+rVV10 points of a first look at a cluster (first steps chosen on PET-MAD-S v1.6.0, corrected to them), in the DFT code, 6 runs (53 atoms): 125 to 289 s each on 8 vCPUs (AMD EPYC, AMD EPYC 9755, Intel Xeon).", "r²SCAN+rVV10 points that relax a cluster, in the DFT code, 3 runs (53 atoms): 90 to 534 s each on 8 vCPUs (AMD EPYC, Intel Xeon).", "r²SCAN+rVV10 points that relax a cluster (first steps chosen on PET-OMat-S v1.0.0, corrected to them), in the DFT code, 3 runs (53 atoms): 37 to 1,557 s each on 8 vCPUs (AMD EPYC, Intel Xeon).", "r²SCAN+rVV10 points that relax a cluster (first steps chosen on PET-MAD-S v1.6.0, corrected to them), in the DFT code, 3 runs (53 atoms): 73 to 342 s each on 8 vCPUs (AMD EPYC, Intel Xeon).", "r²SCAN+rVV10 points that relax a cluster, with the search for lower states, in the DFT code, 2 runs (53 atoms): 724 to 2,460 s each on 16 vCPUs (AMD EPYC, Intel Xeon).", "r²SCAN+rVV10 points that relax a cluster, with the search for lower states (first steps chosen on PET-OMat-S v1.0.0, corrected to them), in the DFT code (53 atoms): 1,739 s on 16 vCPUs (Intel Xeon).", "PBEsol points that relax a cluster, with the search for lower states, in the DFT code, 2 runs (53 atoms): 462 to 575 s each on 16 vCPUs (AMD EPYC, Intel Xeon).", "rev-vdW-DF2 points that relax a cluster, with the search for lower states, in the DFT code, 2 runs (53 atoms): 236 to 299 s each on 16 vCPUs (AMD EPYC).", "r²SCAN+rVV10 single points of a cluster lifted off its slab, with the search for lower states, in the DFT code, 2 runs (5 atoms): 388 to 418 s each on 8 vCPUs (AMD EPYC 9755)."]}